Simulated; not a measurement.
{"material": "P3₁21 IrGe₄(0001) on I-42d AgAlSe₂(103)", "family": "metals on semiconductors and insulators", "design": {"substrate": "AgAlSe2", "film": "IrGe4", "fit": 1}, "method": "One abrupt interface between two stoichiometric slabs in vacuum, at 0 K, with the film strained to the substrate. Indices are on the axes of each space group's standard setting. Each crystal was relaxed beforehand in r²SCAN+rVV10 in VASP. The learned potential PET-MAD ranked its faces and endings, and with D3 chose the arrangement, and but for magnetic metals and some other magnets set the film's thinning and inner displacements and each slab's far face, which DFT holds as they are. r²SCAN+rVV10 in our DFT code (PAW, 480 eV, dipole correction) relaxed up to 6 Å on each side of the interface, and the same atoms of each slab alone, for up to three pairs of endings. The values are those of the pair with the highest work of separation less the cost of its two cuts, which is the potential's less what the bare slabs gain in DFT. Band edges are those of the unstrained bulk crystals in HSE06, plus any spin–orbit shift from r²SCAN in VASP, lined up by the atoms' potentials in each slab's middle, and followed to the interface along any field there.", "check_against_measurements": {"summary": "The barriers were compared with published measurements on 249 pairs, whatever face was measured and with a pair's two barriers related by its measured gap, and were 0.45 eV off for electrons and 0.53 for holes (root mean square), with the largest misses on wide gaps. Their differences between two substrates under one metal beat predicting none, though for electrons only narrowly without the gaps of over 5 eV, but those between two metals on one substrate didn't: they were 0.44 eV off against 0.38, though 70% of those measured at 0.2 eV or more had the right sign. The works were compared with those of 62 pairs, mostly from liquid drops on ceramics or glass and then raised by 28% (the median by which the solid metals' calculated surface energies exceed their liquids' measured surface tensions), and were 0.76 J/m² too high on average, most of all on nitrides, SiC and diamond, and their differences were worse than predicting none (1.04 against 0.54 J/m²). The dipole is unchecked. Where two metals' barriers were calculated to differ by 0.65 eV or more, the measured difference was typically a third of that, so a ranking of metals is the calculation's, and may not hold in real contacts. The 25 electron barriers that were calculated at 0.6 eV or less, with 1.5 eV or more for holes, were 0.5 eV too low on average. About a fifth of the library was added after this comparison: most of its magnets, ordered alloys and semimetals, every crystal of over 24 atoms, and those with Pr, Nd or a noble gas. Eleven electron barriers with those metals, seven of them Cr's, were then 0.77 eV off, or 0.43 without Cr on BN, which was 2.2 eV too low. Three more were stopped unfinished.", "properties": {"electron barrier": {"bar": "missed, with an error in a change of substrate of 0.63 eV, against a bar of 0.40 and 1.31 for predicting no change", "least_change_taken_as_resolved": "0.65 eV"}, "hole barrier": {"bar": "missed, with an error in a change of substrate of 0.80 eV, against a bar of 0.40 and 1.71 for predicting no change", "least_change_taken_as_resolved": "0.8 eV"}}, "failed": {"a barrier's change between two metals on one substrate": "an error of 0.44 eV, against a bar of 0.40 and 0.38 for predicting no change", "work of separation": "an error in a change of 1.04 J/m², against a bar of 0.45 and 0.54 for predicting no change"}}, "warnings": ["Nothing tests whether the two crystals would react, or whether this interface could be grown. Other faces, endings or oxygen contents can give very different values."], "caution": "Some of these results are doubtful; see the notes after them.", "substrate": {"formula": "AgAlSe2", "space_group": "I-42d", "lattice_lengths_A": [5.976, 5.976, 10.875], "face": "(103)", "cells_in_the_ending": 1, "outer_planes_before_relaxing": "Se, Al at 0.5 Å, Se at 0.9 Å, Al at 1.3 Å", "hse06_gap_eV": 2.31, "r2scan_rvv10_gap_without_spin_orbit_coupling_eV": 1.78, "spin_orbit_coupling_included": true, "bare_ionisation_energy_eV": 6.94, "bare_electron_affinity_eV": 4.63}, "film": {"formula": "IrGe4", "space_group": "P3_121", "lattice_lengths_A": [6.206, 6.206, 7.779], "face": "(0001)", "cells_in_the_ending": 1, "outer_planes_before_relaxing": "Ge, Ir at 0.4 Å, Ge at 0.8 Å, Ge₂ at 1.7 Å", "note": "The lattice lengths are the unstrained crystal's, and the bare levels the strained film's.", "bare_work_function_eV": 4.58}, "fit": "4 cells of IrGe₄(0001) on 2 of AgAlSe₂(103), with [11-20] along [010], in 125.3 Å² and 196 atoms; the film is strained by −2.5% and −3.7% in the plane and +2.3% along its normal", "values": {"electron_barrier_eV": 0.91, "hole_barrier_eV": 1.4, "work_of_separation_J_per_m2": 1.15, "shortest_distance_across_A": 2.4, "interface_dipole_eV": -0.96}, "standard_errors": {}, "definitions": {"electron_barrier_eV": "The substrate's conduction edge less the Fermi level.", "hole_barrier_eV": "The Fermi level less the substrate's valence edge.", "work_of_separation_J_per_m2": "The energy to part the interface into two relaxed slabs, with the film still strained.", "shortest_distance_across_A": "The shortest distance between an atom of the substrate and one of the film.", "interface_dipole_eV": "How far joining raises the film's levels against the substrate's, from where a common vacuum level puts them."}, "search": ["the learned potential PET-MAD, with D3's dispersion, relaxed 120 placings of 6 pairs of endings, and has a work of separation of 1.24 J/m² for this one", "AgAlSe₂ ends, before relaxing and in one cell of its face, in Se, Al at 0.5 Å, Se at 0.9 Å, Al at 1.3 Å", "IrGe₄ ends, before relaxing and in one cell of its face, in Ge, Ir at 0.4 Å, Ge at 0.8 Å, Ge₂ at 1.7 Å", "IrGe₄ is chiral, and the search may have laid it in either hand"], "other_endings": ["in the same DFT with AgAlSe₂ ending in Ag, Se at 0.4 Å, AgSe at 0.9 Å, Al at 1.5 Å, which ranks 0.12 J/m² behind: electron barrier 0.86 eV, hole barrier 1.45 eV, dipole −0.48 eV and work of separation 1.03 J/m² (its joined cell's furthest atom, of Ge, moved 1.45 Å; less sure, for a rearranged joined cell and a rearranged bare slab)", "in the same DFT with IrGe₄ ending in Ge, Ge at 0.9 Å, Ir at 1.3 Å, Ge at 1.7 Å, which ranks 0.16 J/m² behind: electron barrier 1.02 eV, hole barrier 1.29 eV, dipole −1.02 eV and work of separation 0.93 J/m² (its joined cell's furthest atom, of Al, moved 1.18 Å)"], "bonding": "shortest distance across 2.40 Å (Ir–Al, the film's atom first); contacts within 1.17 times their covalent radii and 0.7 Å of both atoms' shortest: Ir–Al 3.2 per nm² at 2.40–2.48 Å, Ge–Al 0.8 per nm² at 2.45 Å, Ge–Se 5.6 per nm² at 2.46–2.79 Å, Ir–Se 0.8 per nm² at 2.53 Å", "structure": {"cell_A": [[5.976, 0.0, 0.0], [0.0, 20.969, 0.0], [0.0, 0.0, 44.8]], "symbols": "Ag Se Ag Se Al Se Al Se Ag Se Ag Se Al Se Al Se Ag Se Ag Se Al Se Al Se Ag Se Ag Se Al Se Al Se Ag Se Ag Se Al Se Al Se Ag Se Ag Se Al Se Al Se Ag Se Ag Se Al Se Al Se Ag Se Ag Se Al Se Al Se Ag Se Ag Se Al Se Al Se Ag Se Ag Se Al Se Al Se Ag Se Ag Se Al Se Al Se Ag Se Ag Se Al Se Al Se Ge Ge Ge Ir Ge Ge Ge Ge Ir Ge Ge Ge Ge Ir Ge Ge Ge Ge Ir Ge Ge Ge Ge Ir Ge Ge Ge Ge Ir Ge Ge Ge Ge Ir Ge Ge Ge Ge Ir Ge Ge Ge Ge Ir Ge Ge Ge Ge Ir Ge Ge Ge Ge Ir Ge Ge Ge Ge Ir Ge Ge Ge Ge Ir Ge Ge Ge Ge Ir Ge Ge Ge Ge Ir Ge Ge Ge Ge Ir Ge Ge Ge Ge Ir Ge Ge Ge Ge Ir Ge Ge Ge Ge Ir Ge Ge Ge Ge Ir Ge", "substrate_atoms": 96, "positions_from_the_learned_potential_A": [[2.79, 9.4, 7.4], [0.95, 7.96, 6.61], [2.4, 6.09, 7.72], [1.47, 3.71, 7.07], [2.51, 2.25, 8.43], [4.76, 10.49, 8.48], [0.07, 8.4, 8.72], [4.52, 6.59, 9.27], [0.3, 4.45, 9.29], [4.3, 2.59, 9.94], [5.9, 0.48, 10.35], [1.47, 8.78, 10.65], [3.03, 7.01, 11.09], [1.68, 5.05, 11.49], [2.99, 3.09, 11.89], [1.49, 1.29, 12.39], [5.98, 9.61, 12.66], [4.26, 7.62, 13.05], [0.0, 5.64, 13.44], [4.48, 3.47, 13.71], [0.0, 1.68, 14.21], [1.71, 10.18, 14.6], [2.99, 8.2, 14.99], [1.49, 6.4, 15.49], [2.99, 4.23, 15.76], [1.28, 2.25, 16.15], [2.99, 0.27, 16.54], [4.48, 8.58, 16.81], [0.0, 6.78, 17.31], [4.7, 4.8, 17.7], [0.0, 2.82, 18.09], [4.48, 1.02, 18.59], [2.99, 9.34, 18.86], [1.22, 7.37, 19.3], [3.05, 5.46, 19.69], [1.58, 3.24, 19.81], [2.99, 1.4, 20.38], [4.66, 9.98, 20.8], [5.81, 7.93, 21.19], [4.38, 6.15, 21.87], [5.97, 4.11, 21.7], [4.48, 1.99, 22.12], [0.03, 20.95, 22.62], [1.48, 8.23, 22.89], [2.83, 6.28, 23.79], [1.86, 3.99, 23.6], [3.51, 2.16, 24.3], [1.95, 0.25, 24.38], [5.77, 19.89, 7.4], [3.94, 18.45, 6.61], [5.39, 16.57, 7.72], [4.45, 14.19, 7.07], [5.5, 12.74, 8.43], [1.77, 0.01, 8.48], [3.05, 18.89, 8.72], [1.53, 17.07, 9.27], [3.29, 14.94, 9.29], [1.31, 13.07, 9.94], [2.91, 10.97, 10.35], [4.46, 19.27, 10.65], [0.04, 17.49, 11.09], [4.67, 15.53, 11.49], [0.0, 13.57, 11.89], [4.48, 11.77, 12.39], [2.99, 20.09, 12.66], [1.28, 18.11, 13.05], [2.99, 16.12, 13.44], [1.49, 13.96, 13.71], [2.99, 12.16, 14.21], [4.7, 20.66, 14.6], [0.0, 18.68, 14.99], [4.48, 16.88, 15.49], [5.98, 14.71, 15.76], [4.26, 12.73, 16.15], [0.0, 10.75, 16.54], [1.49, 19.07, 16.81], [2.99, 17.27, 17.31], [1.71, 15.29, 17.7], [2.99, 13.3, 18.09], [1.49, 11.51, 18.59], [5.98, 19.82, 18.86], [4.32, 17.81, 19.28], [0.11, 15.87, 19.73], [4.43, 13.76, 19.95], [5.93, 11.96, 20.34], [1.81, 20.34, 20.75], [3.15, 18.41, 21.29], [1.57, 16.71, 21.8], [3.2, 14.66, 22.16], [1.22, 12.71, 22.21], [2.64, 10.55, 22.38], [4.73, 18.78, 23.18], [0.66, 17.1, 24.05], [4.84, 15.35, 24.14], [5.86, 13.19, 24.13], [3.83, 10.78, 24.75], [3.41, 1.8, 38.13], [0.56, 1.47, 38.19], [0.2, 20.0, 37.28], [2.33, 0.16, 36.56], [2.52, 18.67, 36.3], [0.1, 17.93, 35.39], [4.5, 20.66, 35.43], [1.19, 0.32, 34.44], [5.19, 1.74, 34.0], [4.24, 18.85, 33.65], [3.06, 1.25, 32.7], [1.48, 19.49, 32.71], [5.54, 0.6, 31.8], [5.36, 19.11, 31.38], [3.15, 20.19, 30.92], [3.75, 1.73, 29.97], [1.0, 1.72, 30.09], [0.06, 19.95, 29.02], [2.31, 0.08, 28.69], [2.42, 18.6, 28.28], [5.83, 18.1, 27.05], [4.3, 20.75, 27.12], [1.09, 0.85, 26.62], [5.0, 2.0, 26.22], [3.29, 19.26, 25.21], [0.42, 7.04, 38.13], [3.55, 6.72, 38.19], [3.19, 4.27, 37.28], [5.32, 5.41, 36.56], [5.51, 2.94, 36.3], [3.09, 2.2, 35.39], [1.51, 4.94, 35.43], [4.18, 5.56, 34.44], [2.2, 6.98, 34.0], [1.26, 3.12, 33.65], [0.07, 6.49, 32.7], [4.46, 3.76, 32.71], [2.55, 5.85, 31.8], [2.37, 3.38, 31.38], [0.18, 4.47, 31.04], [0.8, 6.98, 29.94], [4.0, 6.98, 30.03], [3.15, 4.27, 29.17], [5.41, 5.27, 28.84], [5.5, 2.86, 28.44], [2.88, 2.46, 27.27], [1.53, 5.2, 27.39], [4.69, 5.58, 26.52], [2.78, 6.91, 26.11], [0.34, 3.93, 25.57], [3.41, 12.28, 38.13], [0.56, 11.96, 38.19], [0.2, 9.51, 37.28], [2.33, 10.65, 36.56], [2.52, 8.19, 36.3], [0.1, 7.44, 35.39], [4.5, 10.18, 35.43], [1.19, 10.8, 34.44], [5.19, 12.22, 34.0], [4.24, 8.36, 33.65], [3.06, 11.73, 32.7], [1.48, 9.0, 32.71], [5.54, 11.09, 31.8], [5.36, 8.62, 31.38], [3.18, 9.69, 30.97], [3.86, 12.25, 30.07], [1.04, 12.22, 30.02], [0.37, 9.51, 29.3], [2.52, 10.56, 28.74], [2.53, 8.06, 28.3], [0.95, 8.34, 25.4], [4.68, 10.02, 27.64], [1.46, 10.65, 26.37], [5.41, 12.03, 26.23], [4.48, 8.56, 25.68], [0.42, 17.53, 38.13], [3.55, 17.2, 38.19], [3.19, 14.76, 37.28], [5.32, 15.89, 36.56], [5.51, 13.43, 36.3], [3.09, 12.69, 35.39], [1.51, 15.42, 35.43], [4.18, 16.05, 34.44], [2.2, 17.46, 34.0], [1.26, 13.61, 33.65], [0.07, 16.98, 32.7], [4.46, 14.25, 32.71], [2.55, 16.33, 31.8], [2.37, 13.87, 31.38], [0.16, 14.98, 30.95], [0.74, 17.49, 29.95], [3.92, 17.49, 30.03], [3.11, 14.65, 29.07], [5.27, 15.81, 28.74], [5.75, 13.41, 28.19], [3.27, 12.57, 27.36], [1.38, 15.5, 27.43], [4.05, 16.4, 26.59], [1.97, 17.48, 26.1], [1.53, 13.54, 25.9]], "relaxed_positions_A": [[2.79, 9.4, 7.4], [0.95, 7.96, 6.61], [2.4, 6.09, 7.72], [1.47, 3.71, 7.07], [2.51, 2.25, 8.43], [4.76, 10.49, 8.48], [0.07, 8.4, 8.72], [4.52, 6.59, 9.27], [0.3, 4.45, 9.29], [4.3, 2.59, 9.94], [5.9, 0.48, 10.35], [1.47, 8.78, 10.65], [3.03, 7.01, 11.09], [1.68, 5.05, 11.49], [2.99, 3.09, 11.89], [1.49, 1.29, 12.39], [5.98, 9.61, 12.66], [4.26, 7.62, 13.05], [0.0, 5.64, 13.44], [4.48, 3.47, 13.71], [0.0, 1.68, 14.21], [1.71, 10.18, 14.6], [2.99, 8.2, 14.99], [1.49, 6.4, 15.49], [2.99, 4.23, 15.76], [1.28, 2.25, 16.15], [2.99, 0.27, 16.54], [4.48, 8.58, 16.81], [0.0, 6.78, 17.31], [4.7, 4.8, 17.7], [0.0, 2.82, 18.09], [4.48, 1.02, 18.59], [2.99, 9.34, 18.86], [1.21, 7.36, 19.29], [3.06, 5.46, 19.69], [1.58, 3.23, 19.82], [3.0, 1.4, 20.4], [4.67, 9.98, 20.78], [5.8, 7.91, 21.18], [4.35, 6.15, 21.88], [5.91, 4.11, 21.65], [4.45, 1.99, 22.19], [0.01, 20.94, 22.56], [1.45, 8.23, 22.89], [2.79, 6.3, 23.81], [1.8, 4.02, 23.61], [3.42, 2.21, 24.35], [1.88, 0.27, 24.44], [5.77, 19.89, 7.4], [3.94, 18.45, 6.61], [5.39, 16.57, 7.72], [4.45, 14.19, 7.07], [5.5, 12.74, 8.43], [1.77, 0.01, 8.48], [3.05, 18.89, 8.72], [1.53, 17.07, 9.27], [3.29, 14.94, 9.29], [1.31, 13.07, 9.94], [2.91, 10.97, 10.35], [4.46, 19.27, 10.65], [0.04, 17.49, 11.09], [4.67, 15.53, 11.49], [0.0, 13.57, 11.89], [4.48, 11.77, 12.39], [2.99, 20.09, 12.66], [1.28, 18.11, 13.05], [2.99, 16.12, 13.44], [1.49, 13.96, 13.71], [2.99, 12.16, 14.21], [4.7, 20.66, 14.6], [0.0, 18.68, 14.99], [4.48, 16.88, 15.49], [5.98, 14.71, 15.76], [4.26, 12.73, 16.15], [0.0, 10.75, 16.54], [1.49, 19.07, 16.81], [2.99, 17.27, 17.31], [1.71, 15.29, 17.7], [2.99, 13.3, 18.09], [1.49, 11.51, 18.59], [5.98, 19.82, 18.86], [4.31, 17.81, 19.28], [0.11, 15.88, 19.73], [4.44, 13.75, 19.93], [5.94, 11.96, 20.35], [1.83, 20.33, 20.75], [3.16, 18.4, 21.31], [1.54, 16.73, 21.81], [3.18, 14.69, 22.1], [1.23, 12.7, 22.22], [2.63, 10.52, 22.31], [4.73, 18.77, 23.2], [0.66, 17.06, 24.07], [4.81, 15.32, 24.08], [5.86, 13.2, 24.12], [3.72, 10.84, 24.75], [3.43, 1.8, 38.16], [0.58, 1.47, 38.21], [0.23, 20.0, 37.3], [2.36, 0.16, 36.59], [2.54, 18.67, 36.32], [0.13, 17.93, 35.42], [4.52, 20.66, 35.45], [1.22, 0.32, 34.47], [5.21, 1.74, 34.03], [4.27, 18.85, 33.67], [3.08, 1.25, 32.73], [1.5, 19.49, 32.74], [5.56, 0.6, 31.82], [5.38, 19.11, 31.41], [3.18, 20.18, 30.97], [3.79, 1.77, 29.99], [1.04, 1.7, 30.1], [0.1, 19.95, 29.04], [2.37, 0.07, 28.75], [2.46, 18.61, 28.28], [5.83, 18.09, 27.04], [4.33, 20.75, 27.18], [1.14, 0.86, 26.72], [5.04, 1.95, 26.2], [3.3, 19.25, 25.26], [0.45, 7.04, 38.16], [3.57, 6.71, 38.21], [3.22, 4.27, 37.3], [5.35, 5.41, 36.59], [5.53, 2.94, 36.32], [3.11, 2.2, 35.42], [1.53, 4.93, 35.45], [4.21, 5.56, 34.47], [2.23, 6.98, 34.03], [1.28, 3.12, 33.67], [0.09, 6.49, 32.73], [4.49, 3.76, 32.74], [2.58, 5.85, 31.82], [2.39, 3.38, 31.41], [0.21, 4.46, 31.04], [0.81, 7.0, 29.97], [4.01, 6.98, 30.06], [3.13, 4.3, 29.15], [5.41, 5.28, 28.85], [5.55, 2.9, 28.42], [2.93, 2.45, 27.29], [1.49, 5.19, 27.38], [4.7, 5.75, 26.57], [2.72, 6.94, 26.12], [0.26, 3.98, 25.57], [3.43, 12.28, 38.16], [0.58, 11.96, 38.21], [0.23, 9.51, 37.3], [2.36, 10.65, 36.59], [2.54, 8.19, 36.32], [0.13, 7.44, 35.42], [4.52, 10.18, 35.45], [1.22, 10.8, 34.47], [5.21, 12.22, 34.03], [4.27, 8.36, 33.67], [3.08, 11.73, 32.73], [1.5, 9.0, 32.74], [5.56, 11.09, 31.82], [5.38, 8.62, 31.41], [3.2, 9.66, 30.98], [3.85, 12.23, 30.1], [1.04, 12.21, 30.03], [0.35, 9.51, 29.29], [2.5, 10.53, 28.75], [2.52, 8.04, 28.33], [0.86, 8.3, 25.39], [4.67, 10.03, 27.64], [1.46, 10.63, 26.38], [5.4, 12.03, 26.23], [4.39, 8.6, 25.65], [0.45, 17.53, 38.16], [3.57, 17.2, 38.21], [3.22, 14.76, 37.3], [5.35, 15.89, 36.59], [5.53, 13.43, 36.32], [3.11, 12.69, 35.42], [1.53, 15.42, 35.45], [4.21, 16.05, 34.47], [2.23, 17.46, 34.03], [1.28, 13.6, 33.67], [0.09, 16.98, 32.73], [4.49, 14.25, 32.74], [2.58, 16.33, 31.82], [2.39, 13.86, 31.41], [0.19, 14.95, 30.99], [0.76, 17.49, 29.98], [3.94, 17.48, 30.07], [3.13, 14.7, 29.12], [5.3, 15.8, 28.78], [5.74, 13.41, 28.2], [3.27, 12.54, 27.4], [1.4, 15.51, 27.47], [4.09, 16.4, 26.61], [1.98, 17.46, 26.13], [1.52, 13.5, 25.93]], "largest_force_eV_per_A": 0.046}, "notes_on_the_results": {"known_limit": "The crystals have begun to react or mix, which the values include, where atoms have lost at least half of their shortest bonds to their own crystal and are bonded to the other: 1 Se of AgAlSe₂ (from Al to Ge) and 1 Ge of IrGe₄ (from Ge to Se). Against measurements of liquid metals on crystals with a gap, this method's works of separation did worse than predicting no change. They are those of ideal, clean faces, and can be many times the measured ones, above all on diamond, SiC and nitrides. Our DFT code often warns that a k-mesh, which is shifted off Γ, lacks the crystal's symmetry. For 107 bulk crystals with that warning, the HSE06 gaps were within 0.1 eV of VASP's. Its effect on the slabs is untested.", "warnings": ["The joined cell has rearranged, moving an atom of Ge in IrGe₄ by 2.3 Å, and another search could end elsewhere.", "Alone, the slab of IrGe₄ has rearranged, moving an atom of Ge by 1.9 Å, much as in the joined cell. Its bare levels are that slab's, and the work is measured against it."]}, "run_times": ["structure search with the learned potential PET-MAD and D3 (196 atoms): 601 s on 16 vCPUs (Intel Xeon).", "r²SCAN+rVV10 potentials and edges of a bulk crystal in our DFT code (8 atoms): 6 s on 16 vCPUs (AMD EPYC).", "HSE06 band edges of a bulk crystal in our DFT code (8 atoms): 9 s on 16 vCPUs (AMD EPYC).", "r²SCAN+rVV10 relaxation of a slab in our DFT code, 3 runs (196 atoms): 1,069 to 1,116 s each on 60 vCPUs (AMD EPYC).", "r²SCAN+rVV10 single point of a slab in our DFT code, 3 runs (196 atoms): 368 to 433 s each on 60 vCPUs (AMD EPYC).", "r²SCAN+rVV10 relaxation of a slab in our DFT code, 4 runs (96 to 100 atoms): 268 to 593 s each on 16 vCPUs (Intel Xeon).", "r²SCAN+rVV10 single point of a slab in our DFT code, 4 runs (96 to 100 atoms): 115 to 211 s each on 16 vCPUs (AMD EPYC, Intel Xeon)."]}